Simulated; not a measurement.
{"series": "Pairs of N on a site of O with a defect on a site of O in monoclinic ZrO2, at the charge -1", "what_changes": "the partner", "about": "These values are gathered from the members' own records, and the series may have further members that aren't given here. A pair of members is compared in the methods that have both. The methods disagree on it if two put it in opposite orders, each by more than any stated margin, and it's otherwise too close to tell if one is within that margin. Signs are counted likewise. A percentage is null where the mean size is within the margin. Agreement between methods doesn't show that they're right.", "quantities": [{"quantity": "the relaxation volume with the Fermi level tied to the valence band's edge, in Å³", "methods_and_checks": ["Plane-wave PAW DFT, from supercells' stresses, with each method on its own lattice. Against measurements, and as a share of their mean size, HSE06 missed the volumes of 12 dopants in Si, Ge, GaAs and diamond by 20% on average, the pressure shifts of 16 levels in Si, Ge, GaAs and InP by 19%, and the traceless dipoles of 6 defects in Si and diamond by 26%, with every clear sign right. Most of those levels' shifts are largely the band's own. No other host was checked, and so no oxide or nitride."], "members": [{"member": "Cl on a site of O", "HSE06": 6.8, "DD-r²SCAN": 6.5, "r²SCAN": 6.4}, {"member": "F on a site of O", "HSE06": 3.6, "DD-r²SCAN": 6.0, "HSEsol": 6.3}, {"member": "a vacancy of O", "HSE06": 1.0, "DD-r²SCAN": 2.2, "r²SCAN": 2.0}], "agreement": {"margin": 0.7, "all methods": {"on_each_member's_sign": {"agree": 3, "disagree": 0}, "on_each_pair's_order": {"agree": 2, "disagree": 0, "too_close_to_tell": 1}}, "DD-r²SCAN against HSE06": {"on_each_member's_sign": {"agree": 3, "disagree": 0}, "on_each_pair's_order": {"agree": 2, "disagree": 0, "too_close_to_tell": 1}, "mean_difference": 1.1, "mean_absolute_difference_as_percent_of_the_mean_size": 34.2, "mean_absolute_difference_in_changes_between_members_as_percent_of_their_mean_size": 46.6}, "r²SCAN against HSE06": {"on_each_member's_sign": {"agree": 2, "disagree": 0}, "on_each_pair's_order": {"agree": 1, "disagree": 0}, "mean_difference": 0.3, "mean_absolute_difference_as_percent_of_the_mean_size": 17.9, "mean_absolute_difference_in_changes_between_members_as_percent_of_their_mean_size": 24.1}}}]}